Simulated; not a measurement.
{"material": "amorphous As₂₁Se₇₉", "family": "chalcogenide glasses", "design": {"Ge": 0, "As": 21, "Sb": 0, "Si": 0, "Ga": 0, "chalcogens": {"Se": 100}}, "nominal_atomic_percent": {"As": 21, "Se": 79.0}, "method": "One small cell of this glass, which a learned potential quenched from the melt. r²SCAN-D3 in the DFT code relaxed the atoms without spin, in a cell whose volume the potential had set, and HSE06 was run on the result. A gap lies between a cell's highest filled and lowest empty levels at Γ. The gap without tail states leaves about four orbitals per hundred atoms out of each band. The formation energy is from the elements' crystals, with no correction. The quench is many orders of magnitude faster than any real melt's, and the glass has no hydrogen or pores, so a deposited film may be denser or lighter. This composition may crystallise or unmix when it is really melted. In tests r²SCAN-D3 lowered the potential's resting cells by 20 to 75 meV/atom, so the potential's structures are approximate.", "check_against_measurements": "None of these values has been checked against measurements.", "atoms_in_the_cell": {"As": 16, "Se": 61}, "shows_crystalline_order": false, "formation_energy_ev_per_atom": 0.034, "r2scan_gap_ev": 0.909, "r2scan_gap_without_tail_states_ev": 1.709, "hse06_gap_ev": 1.386, "hse06_gap_without_tail_states_ev": 2.288, "relaxation": {"converged": true, "steps": 63, "energy_change_ev": -4.211, "largest_force_left_ev_per_angstrom": 0.055}, "structure_from_the_learned_potential": {"cubic_cell_side_angstrom": 13.38, "positions_angstrom": {"As": [[1.65, 2.825, 8.276], [12.224, 6.724, 3.302], [10.745, 5.412, 7.532], [3.337, 9.851, 5.498], [13.243, 8.967, 1.13], [10.001, 1.97, 7.974], [8.353, 7.953, 5.966], [8.159, 8.973, 12.038], [0.481, 5.76, 6.353], [9.616, 0.791, 4.905], [7.313, 3.44, 0.863], [6.329, 9.824, 3.785], [3.649, 3.887, 4.986], [0.884, 12.525, 4.11], [6.439, 13.174, 0.955], [8.179, 5.148, 11.339]], "Se": [[5.248, 7.127, 12.215], [4.027, 3.286, 2.668], [8.05, 11.492, 3.279], [3.988, 5.491, 1.798], [7.772, 1.457, 2.119], [12.316, 5.04, 1.534], [7.752, 7.949, 3.475], [7.763, 12.649, 5.296], [4.512, 9.558, 7.583], [11.615, 12.651, 1.683], [8.442, 0.657, 9.321], [7.785, 4.372, 9.054], [1.412, 10.541, 11.672], [10.441, 5.952, 11.017], [4.214, 11.755, 8.428], [3.674, 7.557, 4.709], [3.432, 11.213, 2.105], [7.992, 9.911, 8.815], [5.873, 4.663, 5.534], [13.031, 1.163, 1.558], [12.622, 12.9, 9.989], [10.227, 9.564, 5.904], [4.376, 5.059, 12.901], [0.338, 11.03, 7.552], [9.646, 5.997, 5.445], [1.136, 12.959, 6.484], [10.203, 10.296, 8.118], [12.317, 3.901, 6.441], [2.196, 2.692, 10.63], [8.326, 12.501, 12.645], [10.428, 8.181, 11.746], [12.445, 7.098, 7.793], [5.332, 1.234, 12.732], [12.508, 10.867, 11.163], [8.578, 2.589, 6.106], [5.27, 6.842, 6.296], [1.097, 9.247, 6.204], [5.218, 9.748, 1.618], [11.972, 11.759, 3.845], [11.024, 0.163, 6.765], [11.914, 3.024, 10.623], [0.493, 4.033, 11.515], [8.729, 4.908, 2.28], [4.365, 13.244, 2.756], [4.036, 1.587, 5.629], [3.843, 1.86, 7.949], [7.176, 7.366, 0.207], [4.007, 12.85, 11.886], [11.888, 0.959, 11.73], [11.049, 8.383, 1.999], [7.936, 7.573, 8.587], [10.662, 3.614, 2.479], [5.437, 11.637, 10.44], [8.888, 3.121, 12.44], [1.646, 8.23, 11.32], [0.958, 7.845, 2.953], [2.215, 5.144, 7.955], [0.388, 1.476, 3.755], [9.015, 10.543, 0.318], [0.325, 7.125, 12.958], [6.762, 2.279, 9.465]]}}, "structure_relaxed_by_dft": {"cubic_cell_side_angstrom": 13.38, "positions_angstrom": {"As": [[1.383, 3.085, 8.148], [0.043, 6.002, 3.418], [10.477, 6.804, 7.99], [3.962, 8.863, 6.544], [1.46, 8.623, 1.776], [9.482, 2.251, 8.183], [8.163, 8.868, 6.048], [8.071, 8.104, 12.342], [0.328, 6.261, 7.283], [9.496, 1.54, 4.901], [7.871, 3.075, 1.022], [5.692, 10.937, 4.124], [3.466, 3.817, 3.828], [0.436, 11.948, 3.508], [6.912, 12.879, 0.497], [8.68, 5.105, 11.514]], "Se": [[5.142, 7.15, 0.134], [3.91, 2.708, 1.71], [7.915, 11.876, 3.915], [2.987, 4.182, 0.109], [8.688, 0.88, 1.442], [12.969, 4.467, 1.575], [6.915, 8.687, 4.088], [7.298, 0.555, 4.934], [3.25, 9.151, 8.822], [11.462, 11.77, 1.485], [7.572, 0.956, 8.853], [7.824, 4.677, 9.226], [1.188, 11.411, 12.615], [10.906, 5.83, 11.082], [2.992, 11.519, 8.751], [3.855, 6.443, 6.723], [3.289, 11.917, 1.986], [7.358, 9.898, 9.431], [5.638, 4.894, 3.792], [12.649, 0.251, 0.537], [12.61, 12.281, 9.496], [9.029, 11.058, 6.651], [4.754, 5.133, 12.322], [0.568, 10.64, 6.533], [9.85, 7.293, 5.653], [1.387, 12.672, 5.585], [9.597, 10.274, 8.862], [11.677, 4.912, 7.084], [2.28, 1.885, 10.023], [8.227, 11.896, 12.023], [10.449, 8.015, 12.064], [12.522, 8.056, 8.39], [5.804, 1.13, 12.484], [12.807, 10.729, 11.206], [8.647, 3.381, 6.196], [5.9, 5.545, 6.056], [1.748, 8.968, 5.423], [4.932, 10.133, 1.976], [11.384, 12.26, 3.748], [10.532, 0.493, 6.869], [12.132, 2.485, 10.343], [0.672, 2.537, 11.669], [9.314, 4.261, 2.607], [4.846, 0.028, 2.952], [3.699, 1.818, 5.192], [3.652, 2.932, 7.31], [7.294, 6.93, 1.003], [4.042, 13.045, 12.043], [11.1, 0.389, 10.576], [12.61, 8.094, 2.506], [7.022, 8.019, 8.037], [11.391, 3.172, 2.723], [4.819, 12.491, 9.795], [9.117, 2.933, 12.352], [2.778, 9.678, 12.194], [2.304, 6.656, 2.908], [1.383, 5.258, 9.202], [0.846, 0.628, 2.277], [8.862, 10.129, 0.067], [1.501, 7.83, 12.863], [6.35, 2.922, 9.519]]}}, "run_times": ["a learned potential's quench at 0.5 K/ps in LAMMPS, 4 melts to a run, 4 runs (400 atoms): 4,523 to 4,717 s each on 4 vCPUs (AMD EPYC).", "a learned potential's quench of 6 small cells in LAMMPS (78 atoms): 304 s on 4 vCPUs (Intel Xeon).", "r²SCAN-D3 relaxation, 6 runs (77 to 83 atoms): 181 to 950 s each on 16 vCPUs (AMD EPYC, Intel Xeon).", "r²SCAN-D3 single point, 6 runs (77 to 83 atoms): 9 to 24 s each on 16 vCPUs (AMD EPYC, Intel Xeon).", "HSE06 single point, 6 runs (77 to 83 atoms): 30 to 49 s each on 16 vCPUs (AMD EPYC, Intel Xeon)."]}